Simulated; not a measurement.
{"material": "P-3m1 CaMg₂N₂(10-11) on P2₁2₁2₁ Rb₂Se₅(001)", "family": "junctions of semiconductors and insulators", "design": {"substrate": "Rb2Se5", "film": "CaMg2N2", "fit": 1}, "method": "Our DFT code. r²SCAN+rVV10 with PAW at 480 eV and a dipole correction, on two stoichiometric slabs that meet at one interface, in vacuum. A metal's slab is about 12 Å thick, and another's about 18 to 22 Å, or less in the densest crystals. The learned potential PET-MAD, with D3, thins the strained film, relaxes each slab's far face, and searches the placings of a few stored endings. It moves a magnetic metal, and some other magnets, only as a whole, and those thin as a usual metal does. For up to three pairs of endings, DFT then relaxes up to 6 Å on each side of the interface, with the rest of the film rigid, and the same atoms of each slab alone. The values are those of the pair with the highest work of separation less the cost of its two cuts, which is the potential's less what the bare slabs gain in DFT. Band edges are the unstrained bulk crystals' in HSE06, plus spin–orbit shifts from r²SCAN in VASP where an element is as heavy as Cu (in a magnet, only with Se, Br, Te or I). They are lined up by the atoms' potentials in each slab's middle, and followed to the interface along any field there. Where a metal's carriers enter r²SCAN's own bands, they are read just behind the relaxed atoms. The crystals were relaxed once beforehand in VASP's r²SCAN+rVV10, and PET-MAD ranked their faces.", "check_against_measurements": {"summary": "The valence offsets were compared with published measurements on 103 pairs, whatever face was measured, and the conduction offsets on 40, many of them derived from measured gaps. They were 0.91 and 0.93 eV off (root mean square). Half of the valence offsets were within 0.38 eV, but 19 missed by over 1 eV, and the worst by 3.9 eV. Sorted afterwards, those with a face that is said to be made neutral by a partly filled plane, or with a warning of a field, did no better than predicting no change, and those with a gap of over 6 eV were about 1.2 eV off. The work and the dipole are unchecked. About a fifth of the library was added after this comparison: most of its magnets, ordered alloys and semimetals, every crystal of over 24 atoms, and those with Pr, Nd or a noble gas.", "properties": {"valence offset": {"bar": "missed, with a mean error in a change of 0.92 eV, against a bar of 0.35 and 1.76 for predicting no change", "least_change_taken_as_resolved": "0.95 eV"}, "conduction offset": {"bar": "missed, with a mean error in a change of 0.70 eV, against a bar of 0.35 and 1.42 for predicting no change", "least_change_taken_as_resolved": "0.95 eV"}}}, "no_result": "The band edges of bulk Rb₂Se₅ couldn't be calculated, so no DFT was run on the interface. The electrons did not reach self-consistency.", "run_times": ["r²SCAN+rVV10 potentials and edges of a bulk crystal in our DFT code, 2 runs (5 to 28 atoms): 5 to 22 s each on 16 vCPUs (AMD EPYC).", "HSE06 band edges of a bulk crystal in our DFT code (28 atoms): 33 s on 60 vCPUs (AMD EPYC).", "a step, with no result: 577 s on 16 vCPUs (AMD EPYC).", "HSE06 band edges of a bulk crystal in our DFT code (5 atoms): 5 s on 16 vCPUs (AMD EPYC).", "structure search with the learned potential PET-MAD and D3 (224 atoms): 725 s on 16 vCPUs (AMD EPYC)."]}